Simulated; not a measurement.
{"material": "P6₃/mmc RhTe(10-10) on Pmc2₁ InGaN₂(100) [wurtzite (11-20)]", "family": "metals on semiconductors and insulators", "design": {"substrate": "InGaN2", "film": "RhTe", "fit": 1}, "method": "One abrupt interface between two stoichiometric slabs in vacuum, at 0 K, with the film strained to the substrate. Indices are on the axes of each space group's standard setting. Each crystal was relaxed beforehand in r²SCAN+rVV10 in VASP. The learned potential PET-MAD ranked its faces and endings, and with D3 chose the arrangement, and but for magnetic metals and some other magnets set the film's thinning and inner displacements and each slab's far face, which DFT holds as they are. r²SCAN+rVV10 in our DFT code (PAW, 480 eV, dipole correction) relaxed up to 6 Å on each side of the interface, and the same atoms of each slab alone, for up to three pairs of endings. The values are those of the pair with the highest work of separation less the cost of its two cuts, which is the potential's less what the bare slabs gain in DFT. Band edges are those of the unstrained bulk crystals in HSE06, plus any spin–orbit shift from r²SCAN in VASP, lined up by the atoms' potentials in each slab's middle, and followed to the interface along any field there.", "check_against_measurements": {"summary": "The barriers were compared with published measurements on 249 pairs, whatever face was measured and with a pair's two barriers related by its measured gap, and were 0.45 eV off for electrons and 0.53 for holes (root mean square), with the largest misses on wide gaps. Their differences between two substrates under one metal beat predicting none, though for electrons only narrowly without the gaps of over 5 eV, but those between two metals on one substrate didn't: they were 0.44 eV off against 0.38, though 70% of those measured at 0.2 eV or more had the right sign. The works were compared with those of 62 pairs, mostly from liquid drops on ceramics or glass and then raised by 28% (the median by which the solid metals' calculated surface energies exceed their liquids' measured surface tensions), and were 0.76 J/m² too high on average, most of all on nitrides, SiC and diamond, and their differences were worse than predicting none (1.04 against 0.54 J/m²). The dipole is unchecked. Where two metals' barriers were calculated to differ by 0.65 eV or more, the measured difference was typically a third of that, so a ranking of metals is the calculation's, and may not hold in real contacts. The 25 electron barriers that were calculated at 0.6 eV or less, with 1.5 eV or more for holes, were 0.5 eV too low on average. About a fifth of the library was added after this comparison: most of its magnets, ordered alloys and semimetals, every crystal of over 24 atoms, and those with Pr, Nd or a noble gas. Eleven electron barriers with those metals, seven of them Cr's, were then 0.77 eV off, or 0.43 without Cr on BN, which was 2.2 eV too low. Three more were stopped unfinished.", "properties": {"electron barrier": {"bar": "missed, with an error in a change of substrate of 0.63 eV, against a bar of 0.40 and 1.31 for predicting no change", "least_change_taken_as_resolved": "0.65 eV"}, "hole barrier": {"bar": "missed, with an error in a change of substrate of 0.80 eV, against a bar of 0.40 and 1.71 for predicting no change", "least_change_taken_as_resolved": "0.8 eV"}}, "failed": {"a barrier's change between two metals on one substrate": "an error of 0.44 eV, against a bar of 0.40 and 0.38 for predicting no change", "work of separation": "an error in a change of 1.04 J/m², against a bar of 0.45 and 0.54 for predicting no change"}}, "known_limit": "Against measurements of liquid metals on crystals with a gap, this method's works of separation did worse than predicting no change. They are those of ideal, clean faces, and can be many times the measured ones, above all on diamond, SiC and nitrides.", "warnings": ["Under this face, InGaN₂'s ordered cell has planes with unlike shares of In and Ga, where a random alloy's are alike. So its bare levels and the values belong to this ordering and ending, and needn't be the alloy's.", "InGaN₂ is a small ordered cell, which stands for a crystal whose mixed atoms are usually disordered. Its gap and band edges may differ from a random one's by a few tenths of an eV.", "Nothing tests how far the two crystals would react in time, or whether this interface could be grown. Other faces, endings or oxygen contents can give very different values."], "substrate": {"formula": "InGaN2", "space_group": "Pmc2_1", "lattice_lengths_A": [3.341, 5.848, 5.45], "face": "(100)", "cells_in_the_ending": 1, "outer_planes_before_relaxing": "In₂N₂, Ga₂N₂ at 1.7 Å", "on_the_relaxed_bare_face": "each element's outermost atom lies at a depth of 0.0 Å for N, 0.1 Å for In and 1.6 Å for Ga", "hse06_gap_eV": 1.59, "r2scan_rvv10_gap_without_spin_orbit_coupling_eV": 0.82, "spin_orbit_coupling_included": true, "bare_ionisation_energy_eV": 5.53, "bare_electron_affinity_eV": 3.94}, "film": {"formula": "RhTe", "space_group": "P6_3/mmc", "lattice_lengths_A": [4.006, 4.006, 5.693], "face": "(10-10)", "cells_in_the_ending": 1, "outer_planes_before_relaxing": "Te, Rh₂ at 1.2 Å, Te at 2.3 Å", "on_the_relaxed_bare_face": "each element's outermost atom lies at a depth of 0.0 Å for Te and 1.3 Å for Rh", "note": "The lattice lengths are the unstrained crystal's, and the bare levels the strained film's.", "bare_work_function_eV": 4.78}, "fit": "3 cells of RhTe(10-10) on 2 of InGaN₂(100), with [0001] along [001], in 63.7 Å² and 160 atoms; the film is strained by −2.7% and −4.3% in the plane and +4.1% along its normal", "values": {"electron_barrier_eV": 0.63, "hole_barrier_eV": 0.96, "work_of_separation_J_per_m2": 0.59, "shortest_distance_across_A": 2.34, "interface_dipole_eV": 0.21}, "standard_errors": {}, "definitions": {"electron_barrier_eV": "The substrate's conduction edge less the Fermi level.", "hole_barrier_eV": "The Fermi level less the substrate's valence edge.", "work_of_separation_J_per_m2": "The energy to part the interface into two relaxed slabs, with the film still strained.", "shortest_distance_across_A": "The shortest distance between an atom of the substrate and one of the film.", "interface_dipole_eV": "How far joining raises the film's levels against the substrate's, from where a common vacuum level puts them."}, "search": ["the learned potential PET-MAD, with D3's dispersion, relaxed 32 placings of 2 pairs of endings, and has a work of separation of 0.54 J/m² for this one", "InGaN₂ ends, before relaxing and in one cell of its face, in In₂N₂, Ga₂N₂ at 1.7 Å", "RhTe ends, before relaxing and in one cell of its face, in Te, Rh₂ at 1.2 Å, Te at 2.3 Å", "InGaN₂'s indices are on its ordered cell's axes, and its (100) is the (11-20) face of its parent wurtzite"], "other_endings": ["in the same DFT with InGaN₂ ending in Ga₂N₂, In₂N₂ at 1.7 Å, which ranks 0.16 J/m² behind: electron barrier −0.11 eV, hole barrier 1.70 eV, dipole −0.23 eV and work of separation 0.43 J/m², with a bare ionisation energy of 6.71 eV for InGaN₂ and Te–N nearest across (its joined cell's furthest atom, of Ga, moved 0.40 Å; less sure, for charge in r²SCAN's own bands and a negative barrier)"], "bonding": "shortest distance across 2.34 Å (Te–N, the film's atom first); contacts within 1.17 times their covalent radii and 0.7 Å of both atoms' shortest: Te–N 1.6 per nm² at 2.34 Å, Te–In 3.1 per nm² at 2.85–2.91 Å", "structure": {"cell_A": [[5.45, 0.0, 0.0], [0.0, 11.697, 0.0], [0.0, 0.0, 50.4]], "symbols": "Ga Ga N N In In N N Ga Ga N N In In N N Ga Ga N N In In N N Ga Ga N N In In N N Ga Ga N N In In N N Ga Ga N N In In N N Ga Ga N N In In N N Ga Ga N N In In N N Ga Ga N N In In N N Ga Ga N N In In N N Ga Ga N N In In N N Ga Ga N N In In N N Ga Ga N N In In N N Ga Ga N N In In N N Te Rh Rh Te Te Rh Rh Te Te Rh Rh Te Te Rh Rh Te Te Rh Rh Te Te Rh Rh Te Te Rh Rh Te Te Rh Rh Te Te Rh Rh Te Te Rh Rh Te Te Rh Rh Te Te Rh Rh Te", "substrate_atoms": 112, "positions_from_the_learned_potential_A": [[2.82, 3.64, 6.88], [0.09, 2.21, 6.88], [4.62, 3.78, 6.56], [1.89, 2.07, 6.56], [5.43, 4.88, 8.19], [2.7, 0.97, 8.19], [2.15, 4.76, 8.3], [4.87, 1.09, 8.3], [2.74, 3.85, 9.97], [0.01, 2.0, 9.97], [4.68, 3.78, 9.92], [1.96, 2.07, 9.92], [0.0, 4.84, 11.61], [2.73, 1.01, 11.61], [2.17, 4.77, 11.61], [4.9, 1.08, 11.61], [2.73, 3.86, 13.28], [0.01, 1.99, 13.28], [4.68, 3.76, 13.28], [1.95, 2.09, 13.28], [0.0, 4.84, 14.95], [2.73, 1.01, 14.95], [2.17, 4.77, 14.95], [4.9, 1.08, 14.95], [2.73, 3.86, 16.62], [0.01, 1.99, 16.62], [4.68, 3.76, 16.62], [1.95, 2.09, 16.62], [0.0, 4.84, 18.29], [2.73, 1.01, 18.29], [2.17, 4.77, 18.29], [4.9, 1.08, 18.29], [2.73, 3.86, 19.96], [0.01, 1.99, 19.96], [4.68, 3.76, 19.96], [1.95, 2.09, 19.96], [0.0, 4.84, 21.63], [2.73, 1.01, 21.63], [2.17, 4.77, 21.63], [4.9, 1.08, 21.63], [2.73, 3.86, 23.3], [0.01, 1.99, 23.3], [4.68, 3.76, 23.3], [1.95, 2.09, 23.3], [5.45, 4.82, 24.98], [2.72, 1.02, 24.97], [2.17, 4.75, 24.96], [4.89, 1.09, 24.98], [2.72, 3.9, 26.68], [5.44, 1.98, 26.66], [4.66, 3.73, 26.69], [1.93, 2.1, 26.69], [0.07, 4.96, 28.22], [2.71, 0.84, 28.18], [2.14, 4.83, 28.24], [4.86, 0.93, 28.24], [2.82, 9.48, 6.88], [0.09, 8.06, 6.88], [4.62, 9.63, 6.56], [1.89, 7.91, 6.56], [5.43, 10.72, 8.19], [2.7, 6.82, 8.19], [2.15, 10.61, 8.3], [4.87, 6.94, 8.3], [2.74, 9.7, 9.97], [0.01, 7.85, 9.97], [4.68, 9.63, 9.92], [1.96, 7.92, 9.92], [0.0, 10.69, 11.61], [2.73, 6.86, 11.61], [2.17, 10.62, 11.61], [4.9, 6.93, 11.61], [2.73, 9.71, 13.28], [0.01, 7.84, 13.28], [4.68, 9.61, 13.28], [1.95, 7.93, 13.28], [0.0, 10.69, 14.95], [2.73, 6.86, 14.95], [2.17, 10.62, 14.95], [4.9, 6.93, 14.95], [2.73, 9.71, 16.62], [0.01, 7.84, 16.62], [4.68, 9.61, 16.62], [1.95, 7.93, 16.62], [0.0, 10.69, 18.29], [2.73, 6.86, 18.29], [2.17, 10.62, 18.29], [4.9, 6.93, 18.29], [2.73, 9.71, 19.96], [0.01, 7.84, 19.96], [4.68, 9.61, 19.96], [1.95, 7.93, 19.96], [0.0, 10.69, 21.63], [2.73, 6.86, 21.63], [2.17, 10.62, 21.63], [4.9, 6.93, 21.63], [2.73, 9.71, 23.3], [0.01, 7.84, 23.3], [4.68, 9.61, 23.3], [1.95, 7.93, 23.3], [0.0, 10.7, 24.97], [2.72, 6.85, 24.98], [2.17, 10.63, 24.94], [4.89, 6.91, 24.92], [2.71, 9.7, 26.61], [5.43, 7.83, 26.58], [4.65, 9.61, 26.62], [1.92, 7.94, 26.65], [0.07, 10.55, 28.32], [2.76, 6.83, 28.29], [2.14, 10.56, 28.24], [4.84, 6.96, 28.16], [1.62, 7.15, 43.84], [0.29, 9.09, 42.51], [2.95, 9.1, 42.51], [4.35, 11.05, 41.43], [1.62, 9.1, 40.24], [0.25, 11.05, 39.04], [2.98, 11.06, 39.04], [4.35, 9.1, 37.78], [1.62, 7.16, 36.66], [0.25, 9.09, 35.42], [2.96, 9.12, 35.37], [4.36, 11.05, 34.17], [1.63, 9.11, 32.99], [0.19, 7.17, 31.95], [2.92, 7.15, 31.73], [4.35, 9.09, 30.57], [1.62, 11.05, 43.84], [0.29, 1.3, 42.51], [2.95, 1.31, 42.51], [4.35, 3.25, 41.43], [1.62, 1.31, 40.24], [0.25, 3.25, 39.04], [2.98, 3.26, 39.04], [4.35, 1.31, 37.78], [1.62, 11.05, 36.66], [0.27, 1.29, 35.42], [3.0, 1.29, 35.43], [4.37, 3.25, 34.24], [1.67, 1.26, 33.05], [0.27, 11.06, 31.88], [3.04, 11.02, 31.87], [4.47, 1.36, 30.6], [1.62, 3.25, 43.84], [0.29, 5.19, 42.51], [2.95, 5.2, 42.51], [4.35, 7.15, 41.43], [1.62, 5.2, 40.24], [0.25, 7.15, 39.04], [2.98, 7.16, 39.04], [4.35, 5.21, 37.78], [1.62, 3.26, 36.66], [0.25, 5.24, 35.44], [2.97, 5.2, 35.39], [4.31, 7.17, 34.19], [1.61, 5.24, 33.04], [0.29, 3.24, 31.98], [3.03, 3.24, 32.0], [4.32, 5.15, 30.79]], "relaxed_positions_A": [[2.82, 3.64, 6.88], [0.09, 2.21, 6.88], [4.62, 3.78, 6.56], [1.89, 2.07, 6.56], [5.43, 4.88, 8.19], [2.7, 0.97, 8.19], [2.15, 4.76, 8.3], [4.87, 1.09, 8.3], [2.74, 3.85, 9.97], [0.01, 2.0, 9.97], [4.68, 3.78, 9.92], [1.96, 2.07, 9.92], [0.0, 4.84, 11.61], [2.73, 1.01, 11.61], [2.17, 4.77, 11.61], [4.9, 1.08, 11.61], [2.73, 3.86, 13.28], [0.01, 1.99, 13.28], [4.68, 3.76, 13.28], [1.95, 2.09, 13.28], [0.0, 4.84, 14.95], [2.73, 1.01, 14.95], [2.17, 4.77, 14.95], [4.9, 1.08, 14.95], [2.73, 3.86, 16.62], [0.01, 1.99, 16.62], [4.68, 3.76, 16.62], [1.95, 2.09, 16.62], [0.0, 4.84, 18.29], [2.73, 1.01, 18.29], [2.17, 4.77, 18.29], [4.9, 1.08, 18.29], [2.73, 3.86, 19.96], [0.01, 1.99, 19.96], [4.68, 3.76, 19.96], [1.95, 2.09, 19.96], [0.0, 4.84, 21.63], [2.73, 1.01, 21.63], [2.17, 4.77, 21.63], [4.9, 1.08, 21.63], [2.73, 3.86, 23.3], [0.01, 1.99, 23.3], [4.68, 3.76, 23.3], [1.95, 2.09, 23.3], [5.44, 4.82, 24.98], [2.72, 1.03, 24.98], [2.17, 4.76, 24.95], [4.89, 1.1, 24.98], [2.72, 3.91, 26.67], [5.44, 1.98, 26.67], [4.66, 3.74, 26.69], [1.93, 2.11, 26.71], [0.08, 4.97, 28.21], [2.67, 0.85, 28.22], [2.15, 4.86, 28.22], [4.84, 0.93, 28.27], [2.82, 9.48, 6.88], [0.09, 8.06, 6.88], [4.62, 9.63, 6.56], [1.89, 7.91, 6.56], [5.43, 10.72, 8.19], [2.7, 6.82, 8.19], [2.15, 10.61, 8.3], [4.87, 6.94, 8.3], [2.74, 9.7, 9.97], [0.01, 7.85, 9.97], [4.68, 9.63, 9.92], [1.96, 7.92, 9.92], [0.0, 10.69, 11.61], [2.73, 6.86, 11.61], [2.17, 10.62, 11.61], [4.9, 6.93, 11.61], [2.73, 9.71, 13.28], [0.01, 7.84, 13.28], [4.68, 9.61, 13.28], [1.95, 7.93, 13.28], [0.0, 10.69, 14.95], [2.73, 6.86, 14.95], [2.17, 10.62, 14.95], [4.9, 6.93, 14.95], [2.73, 9.71, 16.62], [0.01, 7.84, 16.62], [4.68, 9.61, 16.62], [1.95, 7.93, 16.62], [0.0, 10.69, 18.29], [2.73, 6.86, 18.29], [2.17, 10.62, 18.29], [4.9, 6.93, 18.29], [2.73, 9.71, 19.96], [0.01, 7.84, 19.96], [4.68, 9.61, 19.96], [1.95, 7.93, 19.96], [0.0, 10.69, 21.63], [2.73, 6.86, 21.63], [2.17, 10.62, 21.63], [4.9, 6.93, 21.63], [2.73, 9.71, 23.3], [0.01, 7.84, 23.3], [4.68, 9.61, 23.3], [1.95, 7.93, 23.3], [-0.0, 10.7, 24.96], [2.71, 6.85, 24.99], [2.16, 10.64, 24.93], [4.88, 6.91, 24.92], [2.71, 9.72, 26.6], [5.43, 7.84, 26.58], [4.64, 9.62, 26.61], [1.92, 7.95, 26.66], [0.05, 10.55, 28.31], [2.74, 6.87, 28.33], [2.13, 10.57, 28.23], [4.83, 6.95, 28.14], [1.61, 7.13, 43.8], [0.28, 9.08, 42.47], [2.95, 9.09, 42.47], [4.34, 11.03, 41.38], [1.62, 9.09, 40.2], [0.25, 11.03, 38.99], [2.98, 11.04, 38.99], [4.34, 9.09, 37.74], [1.62, 7.14, 36.62], [0.25, 9.07, 35.4], [2.97, 9.1, 35.37], [4.36, 11.03, 34.14], [1.67, 9.11, 32.97], [0.25, 7.15, 31.95], [2.96, 7.14, 31.77], [4.37, 9.08, 30.56], [1.61, 11.03, 43.8], [0.28, 1.28, 42.47], [2.95, 1.29, 42.47], [4.34, 3.24, 41.38], [1.62, 1.29, 40.2], [0.25, 3.24, 38.99], [2.98, 3.24, 38.99], [4.34, 1.29, 37.74], [1.62, 11.04, 36.62], [0.27, 1.28, 35.37], [3.0, 1.28, 35.43], [4.36, 3.24, 34.21], [1.69, 1.25, 33.02], [0.3, 11.04, 31.88], [3.06, 11.03, 31.85], [4.57, 1.35, 30.55], [1.61, 3.24, 43.8], [0.28, 5.18, 42.47], [2.95, 5.19, 42.47], [4.34, 7.13, 41.38], [1.62, 5.19, 40.2], [0.25, 7.14, 38.99], [2.98, 7.14, 38.99], [4.34, 5.19, 37.74], [1.62, 3.24, 36.62], [0.25, 5.22, 35.42], [2.97, 5.2, 35.37], [4.33, 7.15, 34.16], [1.65, 5.22, 33.02], [0.31, 3.25, 31.99], [3.03, 3.22, 31.96], [4.33, 5.13, 30.78]], "largest_force_eV_per_A": 0.035}, "run_times": ["structure search with the learned potential PET-MAD and D3 (160 atoms): 401 s on 16 vCPUs (AMD EPYC).", "r²SCAN+rVV10 potentials and edges of a bulk crystal in our DFT code (8 atoms): 4 s on 16 vCPUs (AMD EPYC).", "HSE06 band edges of a bulk crystal in our DFT code (8 atoms): 22 s on 16 vCPUs (AMD EPYC).", "r²SCAN+rVV10 relaxation of a slab in our DFT code, 5 runs (48 to 160 atoms): 77 to 928 s each on 16 vCPUs (AMD EPYC, Intel Xeon).", "r²SCAN+rVV10 single point of a slab in our DFT code, 2 runs (160 atoms): 319 to 376 s each on 60 vCPUs (Intel Xeon).", "r²SCAN+rVV10 single point of a slab in our DFT code, 3 runs (48 to 112 atoms): 95 to 144 s each on 16 vCPUs (AMD EPYC, Intel Xeon)."]}